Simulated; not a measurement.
{"formula": "Zr5Ru6Sb", "space_group": "Immm", "property": "Bader charges", "method": {"name": "r²SCAN, with Bader's analysis of the density", "program": "our DFT code", "known_error": "In our tests on over 100 crystals, our DFT code's and VASP's mean charges of an element differed by 0.01 e in the median, and by about 0.3 e at most, in perchlorates, where our DFT code's match a calculation with all the electrons."}, "notes": ["Sites are numbered by element in the order of the structure's list, and are given only where an element's atoms differ by 0.05 e or more.", "A Bader charge is not an oxidation state: in a salt it's usually smaller, and in an alloy it also counts how the atoms share the space.", "Our own script averages the atoms' charges, and gives any maximum of the density on a bond between two like atoms of a non-metal or metalloid to those atoms.", "Electrons between the atoms, as in an electride, count as an atom's unless the density has a maximum there.", "The values leave out spin–orbit coupling."], "values": {"mean_charges_e": {"Zr": 1.57, "Ru": -1.3, "Sb": -0.04}, "charges_of_unlike_sites_e": {"Ru1": -1.21, "Ru2": -1.35}, "mean_basin_volumes_Å3": {"Zr": 12.9, "Ru": 20.4, "Sb": 19.1}}, "structure": {"cell": {"a": 4.587, "b": 6.489, "c": 13.815}, "sites": [["Zr", "2a", 0, 0, 0], ["Zr", "4i", 0, 0, 0.3372], ["Zr", "4j", 0.5, 0, 0.1685], ["Ru", "4h", 0, 0.2525, 0.5], ["Ru", "8l", 0, 0.2495, 0.1663], ["Sb", "2d", 0.5, 0, 0.5]], "relaxed_in": "r²SCAN", "starting_structure": "a guess, made by putting other elements into another crystal's structure, and relaxing or resizing it with learned potentials"}, "ground_state": {"method": "r²SCAN", "program": "our DFT code", "energy_above_hull_meV_per_atom": 40, "magnetic_order": "none"}, "repeats": [{"of": "Bader's analysis", "report": ["The program critic2 divided VASP's r²SCAN density of our DFT code's structure among the atoms by Bader's method.", "Bader charges, in e, as each element's mean: Zr +1.54, Ru −1.28 and Sb −0.02.", "Where an element's atoms differ, their charges by site are: Ru1 −1.19 and Ru2 −1.33."]}], "run_times": {"this_property": ["Our DFT code, r²SCAN single point with Bader charges (12 atoms, 480 k-points): 16 s on 16 vCPUs (AMD EPYC)."]}}